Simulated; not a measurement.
{"material": "Fm-3m GeTe(100) on Ia-3 Gd₂O₃(110)", "family": "junctions of semiconductors and insulators", "design": {"substrate": "Gd2O3", "film": "GeTe Fm-3m", "fit": 1}, "method": "One abrupt interface between two stoichiometric slabs in vacuum, at 0 K, with the film strained to the substrate. Indices are on the axes of each space group's standard setting. Each crystal was relaxed beforehand in r²SCAN+rVV10 in VASP. The learned potential PET-MAD ranked its faces and endings, and with D3 chose the arrangement, and but for magnetic metals and some other magnets set the film's thinning and inner displacements and each slab's far face, which DFT holds as they are. r²SCAN+rVV10 in our DFT code (PAW, 480 eV, dipole correction) relaxed up to 6 Å on each side of the interface, and the same atoms of each slab alone, for up to three pairs of endings. The values are those of the pair with the highest work of separation less the cost of its two cuts, which is the potential's less what the bare slabs gain in DFT. Band edges are those of the unstrained bulk crystals in HSE06, plus any spin–orbit shift from r²SCAN in VASP, lined up by the atoms' potentials in each slab's middle, and followed to the interface along any field there.", "check_against_measurements": {"summary": "The valence offsets were compared with published measurements on 103 pairs, whatever face was measured, and the conduction offsets on 40, many of them derived from measured gaps. They were 0.91 and 0.93 eV off (root mean square). Half of the valence offsets were within 0.38 eV, but 19 missed by over 1 eV, and the worst by 3.9 eV. Sorted afterwards, those with a face that is said to be made neutral by a partly filled plane, or with a warning of a field, did no better than predicting no change, and those with a gap of over 6 eV were about 1.2 eV off. The work and the dipole are unchecked. About a fifth of the library was added after this comparison: most of its magnets, ordered alloys and semimetals, every crystal of over 24 atoms, and those with Pr, Nd or a noble gas.", "properties": {"valence offset": {"bar": "missed, with a mean error in a change of 0.92 eV, against a bar of 0.35 and 1.76 for predicting no change", "least_change_taken_as_resolved": "0.95 eV"}, "conduction offset": {"bar": "missed, with a mean error in a change of 0.70 eV, against a bar of 0.35 and 1.42 for predicting no change", "least_change_taken_as_resolved": "0.95 eV"}}}, "known_limit": "Where our DFT code holds a lanthanide's 4f shell in the core, it uses pslibrary's PAW files with an added f projector. That projector was set by agreement with VASP, so a repeat in VASP isn't wholly independent. Our DFT code often warns that a k-mesh, which is shifted off Γ, lacks the crystal's symmetry. For 107 bulk crystals with that warning, the HSE06 gaps were within 0.1 eV of VASP's. Its effect on the slabs is untested.", "warnings": ["Spin–orbit coupling may close or invert GeTe's gap, which these edges don't allow for, so they may be out by a few tenths of an eV.", "The 4f electrons of Gd are held in the core, as for a trivalent atom, by pslibrary's PAW files with an added f projector that was set by agreement with VASP.", "Only those faces of Gd₂O₃ that have small cells were tried, so it may have one of lower energy.", "Nothing tests how far the two crystals would react in time, or whether this interface could be grown. Other faces, endings or oxygen contents can give very different values."], "caution": "Some of these results are doubtful; see the notes after them.", "substrate": {"formula": "Gd2O3", "space_group": "Ia-3", "lattice_lengths_A": [10.717, 10.717, 10.717], "face": "(110)", "cells_in_the_ending": 1, "outer_planes_before_relaxing": "GdO₃, Gd₃O₂ at 0.4 Å, O at 0.6 Å, Gd₃O₃ at 2.1 Å", "on_the_relaxed_bare_face": "each element's outermost atom lies at a depth of 0.0 Å for O and 0.2 Å for Gd", "hse06_gap_eV": 5.39, "r2scan_rvv10_gap_without_spin_orbit_coupling_eV": 4.34, "spin_orbit_coupling_included": true, "bare_ionisation_energy_eV": 5.9, "bare_electron_affinity_eV": 0.5}, "film": {"formula": "GeTe", "space_group": "Fm-3m", "lattice_lengths_A": [5.945, 5.945, 5.945], "face": "(100)", "cells_in_the_ending": 1, "outer_planes_before_relaxing": "GeTe, GeTe at 3.0 Å", "on_the_relaxed_bare_face": "each element's outermost atom lies at a depth of 0.0 Å for Te and 0.2 Å for Ge", "note": "The lattice lengths are the unstrained crystal's, and the bare levels the strained film's.", "hse06_gap_eV": 0.28, "r2scan_rvv10_gap_without_spin_orbit_coupling_eV": 0.12, "spin_orbit_coupling_included": true, "bare_ionisation_energy_eV": 4.34, "bare_electron_affinity_eV": 4.06}, "fit": "9 cells of GeTe(100) on 2 of Gd₂O₃(110), with [01-3] along [1-1-1], in 162.4 Å² and 344 atoms; the film is strained by +4.1% and −1.9% in the plane and +0.1% along its normal", "values": {"valence_offset_eV": 3.44, "conduction_offset_eV": -1.67, "work_of_separation_J_per_m2": 0.88, "shortest_distance_across_A": 1.86, "interface_dipole_eV": 1.89, "alignment": "straddling (type I), with the lower conduction edge in GeTe and the higher valence edge in GeTe"}, "standard_errors": {}, "definitions": {"valence_offset_eV": "The film's valence edge less the substrate's.", "conduction_offset_eV": "The film's conduction edge less the substrate's.", "work_of_separation_J_per_m2": "The energy to part the interface into two relaxed slabs, with the film still strained.", "shortest_distance_across_A": "The shortest distance between an atom of the substrate and one of the film.", "interface_dipole_eV": "How far joining raises the film's levels against the substrate's, from where a common vacuum level puts them."}, "search": ["the learned potential PET-MAD, with D3's dispersion, relaxed 32 placings of 2 pairs of endings, and has a work of separation of 0.89 J/m² for this one", "Gd₂O₃ ends, before relaxing and in one cell of its face, in GdO₃, Gd₃O₂ at 0.4 Å, O at 0.6 Å, Gd₃O₃ at 2.1 Å", "GeTe ends, before relaxing and in one cell of its face, in GeTe, GeTe at 3.0 Å", "the potential has no spin, and was given Y in place of Gd"], "other_endings": ["in the same DFT with Gd₂O₃ ending in Gd₃O₃, GdO₃ at 0.4 Å, GdO₃ at 1.9 Å, Gd₃O₂ at 2.2 Å, which ranks 0.13 J/m² behind: valence offset +2.93 eV, conduction offset −2.18 eV, dipole +1.59 eV and work of separation 0.75 J/m², with a bare ionisation energy of 5.69 eV for Gd₂O₃ and Ge–O nearest across (its joined cell's furthest atom, of Ge, moved 1.10 Å)"], "bonding": "shortest distance across 1.86 Å (Ge–O, the film's atom first); contacts within 1.17 times their covalent radii and 0.7 Å of both atoms' shortest: Ge–O 3.1 per nm² at 1.86–2.02 Å, Te–Gd 5.5 per nm² at 3.16–3.73 Å, Ge–Gd 2.5 per nm² at 3.18–3.58 Å", "structure": {"cell_A": [[9.281, 0.0, 0.0], [3.094, 17.5, 0.0], [0.0, 0.0, 53.76]], "symbols": "Gd O O O Gd Gd O O O Gd O Gd O O Gd Gd O O Gd O Gd O O O Gd Gd O O O Gd O Gd O O Gd Gd O O Gd O Gd O O O Gd Gd O O O Gd O Gd O O Gd Gd O O Gd O Gd O O O Gd Gd O O O Gd O Gd O O Gd Gd O O Gd O Gd O O O Gd Gd O O O Gd O Gd O O Gd Gd O O Gd O Gd O O O Gd Gd O O O Gd O Gd O O Gd Gd O O Gd O Gd O O O Gd Gd O O O Gd O Gd O O Gd Gd O O Gd O Gd O O O Gd Gd O O O Gd O Gd O O Gd Gd O O Gd O Gd O O O Gd Gd O O O Gd O Gd O O Gd Gd O O Gd O Gd O O O Gd Gd O O O Gd O Gd O O Gd Gd O O Gd O Ge Te Ge Te Ge Te Ge Te Ge Te Ge Te Ge Te Ge Te Ge Te Ge Te Ge Te Ge Te Ge Te Ge Te Ge Te Ge Te Ge Te Ge Te Ge Te Ge Te Ge Te Ge Te Ge Te Ge Te Ge Te Ge Te Ge Te Ge Te Ge Te Ge Te Ge Te Ge Te Ge Te Ge Te Ge Te Ge Te Ge Te Ge Te Ge Te Ge Te Ge Te Ge Te Ge Te Ge Te Ge Te Ge Te Ge Te Ge Te Ge Te Ge Te Ge Te Ge Te Ge Te Ge Te Ge Te Ge Te Ge Te Ge Te Ge Te Ge Te Ge Te Ge Te Ge Te Ge Te Ge Te Ge Te Ge Te Ge Te Ge Te Ge Te Ge Te Ge Te", "substrate_atoms": 200, "positions_from_the_learned_potential_A": [[1.77, 5.19, 6.64], [5.5, 8.12, 6.61], [5.23, 0.87, 6.57], [3.97, 5.2, 6.69], [4.45, 2.97, 6.84], [7.5, 7.34, 6.84], [6.57, 3.3, 6.98], [2.1, 3.13, 6.91], [8.86, 5.6, 6.8], [7.39, 1.2, 6.99], [8.52, 8.65, 8.17], [4.45, 6.7, 8.19], [2.08, 6.52, 8.31], [8.79, 2.3, 8.46], [7.77, 4.33, 8.43], [7.7, 17.49, 8.49], [6.69, 6.4, 8.6], [4.06, 2.18, 8.84], [1.71, 2.02, 8.77], [6.86, 0.11, 8.84], [7.95, 7.49, 10.19], [6.68, 3.29, 10.23], [4.11, 5.67, 10.21], [8.81, 5.33, 10.32], [1.74, 5.74, 10.41], [7.92, 1.39, 10.4], [2.07, 3.52, 10.47], [10.11, 7.92, 10.56], [0.86, 0.79, 10.57], [4.46, 3.44, 10.63], [3.95, 8.74, 11.92], [7.54, 4.51, 12.0], [6.93, 6.8, 12.01], [3.83, 1.87, 12.14], [4.64, 6.56, 12.24], [1.55, 2.19, 12.24], [8.54, 2.5, 12.33], [2.35, 6.32, 12.46], [1.74, 8.61, 12.48], [5.33, 4.38, 12.56], [7.93, 0.96, 13.9], [2.24, 3.55, 13.97], [8.43, 5.19, 13.98], [1.01, 0.88, 14.06], [7.54, 7.38, 14.13], [4.45, 3.01, 14.13], [9.77, 7.81, 14.2], [5.18, 7.49, 14.29], [5.7, 1.11, 14.3], [1.35, 5.61, 14.37], [5.45, 4.3, 15.71], [1.35, 2.32, 15.79], [8.27, 2.14, 15.8], [2.6, 6.7, 15.93], [4.64, 0.0, 16.03], [7.73, 4.38, 16.03], [3.58, 2.05, 16.12], [7.2, 6.61, 16.25], [4.83, 6.43, 16.27], [10.02, 4.45, 16.35], [4.83, 3.14, 17.68], [9.77, 7.64, 17.76], [1.01, 1.26, 17.77], [5.7, 0.94, 17.85], [7.93, 1.37, 17.92], [1.74, 5.74, 17.92], [5.18, 7.87, 17.99], [7.04, 3.56, 18.08], [3.95, 5.2, 18.09], [7.54, 7.79, 18.16], [0.85, 4.37, 19.45], [4.44, 0.15, 19.53], [3.82, 2.39, 19.53], [6.93, 6.25, 19.72], [1.56, 2.19, 19.74], [4.65, 6.54, 19.75], [2.37, 6.9, 19.83], [8.55, 1.95, 20.01], [7.95, 4.25, 19.99], [5.3, 17.49, 20.08], [1.76, 5.35, 21.39], [5.28, 7.93, 21.49], [5.36, 0.85, 21.48], [4.09, 5.24, 21.52], [4.45, 3.03, 21.65], [7.52, 7.35, 21.72], [6.69, 3.44, 21.74], [2.11, 3.13, 21.73], [8.81, 5.47, 21.84], [7.59, 1.29, 21.91], [8.62, 8.82, 23.02], [4.43, 6.69, 23.19], [2.17, 6.71, 23.04], [8.89, 2.44, 23.23], [7.77, 4.38, 23.42], [4.58, 0.05, 23.38], [6.53, 6.19, 23.4], [3.97, 2.23, 23.64], [1.77, 1.99, 23.54], [6.89, 0.18, 23.87], [7.96, 13.94, 6.64], [11.69, 16.87, 6.61], [2.13, 9.62, 6.57], [10.16, 13.95, 6.69], [10.63, 11.72, 6.84], [4.4, 16.09, 6.84], [3.48, 12.05, 6.98], [8.28, 11.88, 6.91], [5.77, 14.35, 6.8], [4.29, 9.95, 6.99], [5.42, 17.4, 8.17], [10.64, 15.45, 8.19], [8.27, 15.27, 8.31], [5.7, 11.05, 8.46], [4.68, 13.08, 8.43], [10.8, 8.74, 8.49], [3.59, 15.15, 8.6], [10.24, 10.93, 8.84], [7.89, 10.77, 8.77], [3.77, 8.86, 8.84], [4.85, 16.24, 10.19], [3.59, 12.04, 10.23], [10.3, 14.42, 10.21], [5.71, 14.08, 10.32], [7.93, 14.49, 10.41], [4.83, 10.14, 10.4], [8.26, 12.27, 10.47], [7.02, 16.67, 10.56], [7.05, 9.54, 10.57], [10.64, 12.19, 10.63], [10.14, 17.49, 11.92], [4.45, 13.26, 12.0], [3.83, 15.55, 12.01], [10.02, 10.62, 12.14], [10.83, 15.31, 12.24], [7.73, 10.94, 12.24], [5.45, 11.25, 12.33], [8.54, 15.07, 12.46], [7.93, 17.36, 12.48], [11.52, 13.13, 12.56], [4.83, 9.71, 13.9], [8.43, 12.3, 13.97], [5.33, 13.94, 13.98], [7.2, 9.63, 14.06], [4.45, 16.13, 14.13], [10.63, 11.76, 14.13], [6.68, 16.56, 14.2], [11.36, 16.24, 14.29], [2.6, 9.86, 14.3], [7.54, 14.36, 14.37], [2.35, 13.05, 15.71], [7.54, 11.07, 15.79], [5.18, 10.89, 15.8], [8.79, 15.45, 15.93], [10.83, 8.75, 16.03], [4.64, 13.13, 16.03], [9.77, 10.8, 16.12], [4.1, 15.36, 16.25], [11.02, 15.18, 16.27], [6.93, 13.2, 16.35], [11.02, 11.89, 17.68], [6.68, 16.39, 17.76], [7.2, 10.02, 17.77], [2.6, 9.69, 17.85], [4.83, 10.12, 17.92], [7.93, 14.49, 17.92], [11.36, 16.62, 17.99], [3.95, 12.31, 18.08], [10.14, 13.95, 18.09], [4.45, 16.54, 18.16], [7.06, 13.12, 19.5], [10.6, 8.85, 19.52], [9.99, 11.17, 19.55], [3.83, 14.98, 19.72], [7.74, 10.91, 19.77], [10.81, 15.33, 19.77], [8.55, 15.63, 19.87], [5.47, 10.73, 20.01], [4.87, 13.0, 19.97], [8.39, 8.76, 20.08], [7.96, 14.11, 21.45], [11.49, 16.65, 21.58], [2.22, 9.6, 21.48], [10.3, 13.99, 21.57], [10.64, 11.79, 21.58], [4.44, 16.13, 21.65], [3.6, 12.17, 21.72], [8.29, 11.84, 21.87], [5.69, 14.16, 21.87], [4.4, 9.96, 21.77], [5.46, 17.47, 23.03], [10.58, 15.51, 23.27], [8.38, 15.46, 23.11], [5.68, 10.99, 23.44], [4.62, 13.1, 23.43], [1.54, 8.69, 23.41], [3.65, 15.13, 23.63], [10.34, 10.97, 23.7], [8.0, 10.7, 23.68], [3.87, 8.88, 23.75], [4.08, 10.1, 47.02], [10.75, 8.81, 47.19], [10.64, 9.06, 44.35], [4.22, 9.8, 44.25], [4.17, 9.93, 41.21], [10.7, 8.96, 41.21], [10.7, 8.96, 38.24], [4.17, 9.93, 38.24], [4.17, 9.93, 35.26], [10.7, 8.96, 35.26], [10.7, 8.96, 32.29], [4.17, 9.93, 32.29], [4.35, 9.75, 29.44], [10.68, 9.05, 29.22], [1.66, 8.73, 26.55], [3.55, 10.93, 26.47], [5.8, 13.99, 47.02], [3.19, 12.69, 47.19], [3.08, 12.95, 44.35], [5.94, 13.69, 44.25], [5.88, 13.82, 41.21], [3.13, 12.84, 41.21], [3.13, 12.84, 38.24], [5.88, 13.82, 38.24], [5.88, 13.82, 35.26], [3.13, 12.84, 35.26], [3.13, 12.84, 32.29], [5.88, 13.82, 32.29], [5.82, 13.6, 29.36], [3.01, 13.01, 29.42], [11.09, 12.26, 24.84], [5.62, 13.9, 26.29], [9.58, 12.04, 47.02], [6.97, 10.75, 47.19], [6.86, 11.0, 44.35], [9.72, 11.74, 44.25], [9.67, 11.87, 41.21], [6.92, 10.9, 41.21], [6.92, 10.9, 38.24], [9.67, 11.87, 38.24], [9.67, 11.87, 35.26], [6.92, 10.9, 35.26], [6.92, 10.9, 32.29], [9.67, 11.87, 32.29], [9.71, 11.73, 29.37], [6.85, 11.0, 29.34], [5.2, 9.61, 24.83], [9.02, 12.06, 26.43], [4.42, 0.38, 47.02], [4.91, 16.58, 47.19], [4.8, 16.84, 44.35], [4.56, 0.08, 44.25], [4.51, 0.21, 41.21], [4.85, 16.73, 41.21], [4.85, 16.73, 38.24], [4.51, 0.21, 38.24], [4.51, 0.21, 35.26], [4.85, 16.73, 35.26], [4.85, 16.73, 32.29], [4.51, 0.21, 32.29], [4.53, 0.04, 29.33], [4.8, 16.81, 29.35], [4.36, 16.1, 25.16], [4.41, 0.28, 26.47], [11.3, 15.93, 47.02], [8.69, 14.64, 47.19], [8.58, 14.89, 44.35], [11.44, 15.63, 44.25], [11.38, 15.76, 41.21], [8.63, 14.79, 41.21], [8.63, 14.79, 38.24], [11.38, 15.76, 38.24], [11.38, 15.76, 35.26], [8.63, 14.79, 35.26], [8.63, 14.79, 32.29], [11.38, 15.76, 32.29], [11.41, 15.64, 29.33], [8.51, 14.88, 29.23], [8.25, 14.74, 26.44], [11.2, 15.74, 26.43], [6.14, 4.27, 47.02], [3.54, 2.97, 47.19], [3.43, 3.23, 44.35], [6.28, 3.97, 44.25], [6.23, 4.09, 41.21], [3.48, 3.12, 41.21], [3.48, 3.12, 38.24], [6.23, 4.09, 38.24], [6.23, 4.09, 35.26], [3.48, 3.12, 35.26], [3.48, 3.12, 32.29], [6.23, 4.09, 32.29], [6.36, 3.85, 29.26], [3.52, 3.21, 29.25], [3.58, 2.92, 26.41], [6.31, 4.13, 26.33], [0.64, 2.32, 47.02], [7.32, 1.03, 47.19], [7.21, 1.28, 44.35], [0.78, 2.02, 44.25], [0.73, 2.15, 41.21], [7.26, 1.18, 41.21], [7.26, 1.18, 38.24], [0.73, 2.15, 38.24], [0.73, 2.15, 35.26], [7.26, 1.18, 35.26], [7.26, 1.18, 32.29], [0.73, 2.15, 32.29], [0.78, 1.9, 29.27], [7.25, 1.25, 29.34], [7.16, 0.76, 25.65], [0.75, 2.26, 26.47], [7.86, 8.15, 47.02], [5.25, 6.86, 47.19], [5.15, 7.12, 44.35], [8.0, 7.85, 44.25], [7.95, 7.98, 41.21], [5.2, 7.01, 41.21], [5.2, 7.01, 38.24], [7.95, 7.98, 38.24], [7.95, 7.98, 35.26], [5.2, 7.01, 35.26], [5.2, 7.01, 32.29], [7.95, 7.98, 32.29], [8.08, 7.83, 29.06], [5.25, 7.08, 29.2], [5.68, 6.77, 26.4], [8.14, 7.93, 26.32], [2.36, 6.21, 47.02], [9.04, 4.92, 47.19], [8.93, 5.17, 44.35], [2.5, 5.91, 44.25], [2.45, 6.04, 41.21], [8.98, 5.07, 41.21], [8.98, 5.07, 38.24], [2.45, 6.04, 38.24], [2.45, 6.04, 35.26], [8.98, 5.07, 35.26], [8.98, 5.07, 32.29], [2.45, 6.04, 32.29], [2.62, 5.85, 29.2], [9.04, 5.17, 29.12], [9.25, 5.02, 26.38], [2.59, 6.12, 26.37]], "relaxed_positions_A": [[1.77, 5.19, 6.64], [5.5, 8.12, 6.61], [5.23, 0.87, 6.57], [3.97, 5.2, 6.69], [4.45, 2.97, 6.84], [7.5, 7.34, 6.84], [6.57, 3.3, 6.98], [2.1, 3.13, 6.91], [8.86, 5.6, 6.8], [7.39, 1.2, 6.99], [8.52, 8.65, 8.17], [4.45, 6.7, 8.19], [2.08, 6.52, 8.31], [8.79, 2.3, 8.46], [7.77, 4.33, 8.43], [7.7, 17.49, 8.49], [6.69, 6.4, 8.6], [4.06, 2.18, 8.84], [1.71, 2.02, 8.77], [6.86, 0.11, 8.84], [7.95, 7.49, 10.19], [6.68, 3.29, 10.23], [4.11, 5.67, 10.21], [8.81, 5.33, 10.32], [1.74, 5.74, 10.41], [7.92, 1.39, 10.4], [2.07, 3.52, 10.47], [10.11, 7.92, 10.56], [0.86, 0.79, 10.57], [4.46, 3.44, 10.63], [3.95, 8.74, 11.92], [7.54, 4.51, 12.0], [6.93, 6.8, 12.01], [3.83, 1.87, 12.14], [4.64, 6.56, 12.24], [1.55, 2.19, 12.24], [8.54, 2.5, 12.33], [2.35, 6.32, 12.46], [1.74, 8.61, 12.48], [5.33, 4.38, 12.56], [7.93, 0.96, 13.9], [2.24, 3.55, 13.97], [8.43, 5.19, 13.98], [1.01, 0.88, 14.06], [7.54, 7.38, 14.13], [4.45, 3.01, 14.13], [9.77, 7.81, 14.2], [5.18, 7.49, 14.29], [5.7, 1.11, 14.3], [1.35, 5.61, 14.37], [5.45, 4.3, 15.71], [1.35, 2.32, 15.79], [8.27, 2.14, 15.8], [2.6, 6.7, 15.93], [4.64, 0.0, 16.03], [7.73, 4.38, 16.03], [3.58, 2.05, 16.12], [7.2, 6.61, 16.25], [4.83, 6.43, 16.27], [10.02, 4.45, 16.35], [4.83, 3.14, 17.68], [9.77, 7.64, 17.76], [1.01, 1.26, 17.77], [5.7, 0.94, 17.85], [7.93, 1.37, 17.92], [1.74, 5.74, 17.92], [5.18, 7.87, 17.99], [7.04, 3.56, 18.08], [3.95, 5.2, 18.09], [7.54, 7.79, 18.16], [0.84, 4.36, 19.48], [4.45, 0.14, 19.58], [3.83, 2.41, 19.58], [6.94, 6.25, 19.75], [1.56, 2.18, 19.82], [4.65, 6.55, 19.81], [2.37, 6.89, 19.87], [8.54, 1.93, 20.04], [7.94, 4.23, 20.06], [5.32, 17.48, 20.1], [1.77, 5.34, 21.45], [5.28, 7.91, 21.58], [5.38, 0.83, 21.55], [4.11, 5.25, 21.6], [4.48, 3.02, 21.72], [7.53, 7.34, 21.79], [6.73, 3.44, 21.84], [2.13, 3.12, 21.83], [8.82, 5.45, 21.9], [7.62, 1.26, 21.99], [8.62, 8.84, 23.06], [4.44, 6.68, 23.33], [2.15, 6.68, 23.14], [8.94, 2.42, 23.31], [7.79, 4.37, 23.54], [4.62, 0.04, 23.51], [6.56, 6.19, 23.48], [4.05, 2.26, 23.73], [1.82, 2.0, 23.72], [6.94, 0.15, 23.98], [7.96, 13.94, 6.64], [11.69, 16.87, 6.61], [2.13, 9.62, 6.57], [10.16, 13.95, 6.69], [10.63, 11.72, 6.84], [4.4, 16.09, 6.84], [3.48, 12.05, 6.98], [8.28, 11.88, 6.91], [5.77, 14.35, 6.8], [4.29, 9.95, 6.99], [5.42, 17.4, 8.17], [10.64, 15.45, 8.19], [8.27, 15.27, 8.31], [5.7, 11.05, 8.46], [4.68, 13.08, 8.43], [10.8, 8.74, 8.49], [3.59, 15.15, 8.6], [10.24, 10.93, 8.84], [7.89, 10.77, 8.77], [3.77, 8.86, 8.84], [4.85, 16.24, 10.19], [3.59, 12.04, 10.23], [10.3, 14.42, 10.21], [5.71, 14.08, 10.32], [7.93, 14.49, 10.41], [4.83, 10.14, 10.4], [8.26, 12.27, 10.47], [7.02, 16.67, 10.56], [7.05, 9.54, 10.57], [10.64, 12.19, 10.63], [10.14, 17.49, 11.92], [4.45, 13.26, 12.0], [3.83, 15.55, 12.01], [10.02, 10.62, 12.14], [10.83, 15.31, 12.24], [7.73, 10.94, 12.24], [5.45, 11.25, 12.33], [8.54, 15.07, 12.46], [7.93, 17.36, 12.48], [11.52, 13.13, 12.56], [4.83, 9.71, 13.9], [8.43, 12.3, 13.97], [5.33, 13.94, 13.98], [7.2, 9.63, 14.06], [4.45, 16.13, 14.13], [10.63, 11.76, 14.13], [6.68, 16.56, 14.2], [11.36, 16.24, 14.29], [2.6, 9.86, 14.3], [7.54, 14.36, 14.37], [2.35, 13.05, 15.71], [7.54, 11.07, 15.79], [5.18, 10.89, 15.8], [8.79, 15.45, 15.93], [10.83, 8.75, 16.03], [4.64, 13.13, 16.03], [9.77, 10.8, 16.12], [4.1, 15.36, 16.25], [11.02, 15.18, 16.27], [6.93, 13.2, 16.35], [11.02, 11.89, 17.68], [6.68, 16.39, 17.76], [7.2, 10.02, 17.77], [2.6, 9.69, 17.85], [4.83, 10.12, 17.92], [7.93, 14.49, 17.92], [11.36, 16.62, 17.99], [3.95, 12.31, 18.08], [10.14, 13.95, 18.09], [4.45, 16.54, 18.16], [7.04, 13.11, 19.52], [10.61, 8.87, 19.58], [10.01, 11.18, 19.61], [3.83, 14.99, 19.74], [7.73, 10.91, 19.83], [10.81, 15.33, 19.82], [8.53, 15.61, 19.91], [5.44, 10.7, 20.04], [4.85, 12.99, 20.05], [8.4, 8.75, 20.1], [7.94, 14.1, 21.52], [11.5, 16.61, 21.65], [2.2, 9.57, 21.6], [10.29, 13.99, 21.62], [10.62, 11.77, 21.7], [4.46, 16.12, 21.71], [3.59, 12.17, 21.82], [8.26, 11.83, 21.96], [5.67, 14.15, 21.95], [4.4, 9.96, 21.88], [5.51, 17.53, 23.03], [10.6, 15.45, 23.41], [8.38, 15.42, 23.23], [5.66, 10.99, 23.55], [4.6, 13.12, 23.59], [1.52, 8.67, 23.58], [3.68, 15.2, 23.75], [10.3, 10.98, 23.84], [7.96, 10.7, 23.84], [3.87, 8.88, 23.89], [4.08, 10.25, 47.19], [10.75, 8.96, 47.36], [10.64, 9.21, 44.52], [4.22, 9.95, 44.42], [4.16, 10.08, 41.38], [10.69, 9.11, 41.38], [10.69, 9.11, 38.41], [4.16, 10.08, 38.41], [4.16, 10.08, 35.43], [10.69, 9.11, 35.43], [10.69, 9.11, 32.46], [4.16, 10.08, 32.46], [4.32, 9.95, 29.6], [10.73, 9.17, 29.43], [1.57, 8.67, 26.76], [3.52, 11.18, 26.47], [5.8, 14.14, 47.19], [3.19, 12.85, 47.36], [3.08, 13.1, 44.52], [5.94, 13.84, 44.42], [5.88, 13.97, 41.38], [3.13, 13.0, 41.38], [3.13, 13.0, 38.41], [5.88, 13.97, 38.41], [5.88, 13.97, 35.43], [3.13, 13.0, 35.43], [3.13, 13.0, 32.46], [5.88, 13.97, 32.46], [5.86, 13.74, 29.55], [3.05, 13.08, 29.59], [10.96, 12.38, 24.9], [5.67, 14.15, 26.41], [9.58, 12.2, 47.19], [6.97, 10.9, 47.36], [6.86, 11.16, 44.52], [9.72, 11.9, 44.42], [9.66, 12.03, 41.38], [6.91, 11.05, 41.38], [6.91, 11.05, 38.41], [9.66, 12.03, 38.41], [9.66, 12.03, 35.43], [6.91, 11.05, 35.43], [6.91, 11.05, 32.46], [9.66, 12.03, 32.46], [9.72, 11.86, 29.53], [6.87, 11.14, 29.5], [5.14, 9.68, 24.99], [8.93, 12.19, 26.56], [4.42, 0.53, 47.19], [4.91, 16.74, 47.36], [4.8, 16.99, 44.52], [4.56, 0.23, 44.42], [4.51, 0.36, 41.38], [4.85, 16.89, 41.38], [4.85, 16.89, 38.41], [4.51, 0.36, 38.41], [4.51, 0.36, 35.43], [4.85, 16.89, 35.43], [4.85, 16.89, 32.46], [4.51, 0.36, 32.46], [4.57, 0.12, 29.49], [4.83, 16.89, 29.52], [4.32, 16.24, 25.26], [4.43, 0.42, 26.63], [11.3, 16.09, 47.19], [8.69, 14.79, 47.36], [8.58, 15.05, 44.52], [11.44, 15.79, 44.42], [11.38, 15.91, 41.38], [8.63, 14.94, 41.38], [8.63, 14.94, 38.41], [11.38, 15.91, 38.41], [11.38, 15.91, 35.43], [8.63, 14.94, 35.43], [8.63, 14.94, 32.46], [11.38, 15.91, 32.46], [11.47, 15.73, 29.52], [8.56, 14.97, 29.42], [8.27, 14.92, 26.61], [11.23, 15.78, 26.59], [6.14, 4.42, 47.19], [3.53, 3.13, 47.36], [3.43, 3.38, 44.52], [6.28, 4.12, 44.42], [6.23, 4.25, 41.38], [3.48, 3.28, 41.38], [3.48, 3.28, 38.41], [6.23, 4.25, 38.41], [6.23, 4.25, 35.43], [3.48, 3.28, 35.43], [3.48, 3.28, 32.46], [6.23, 4.25, 32.46], [6.38, 3.93, 29.46], [3.54, 3.27, 29.46], [3.55, 3.04, 26.67], [6.28, 4.21, 26.51], [0.64, 2.47, 47.19], [7.31, 1.18, 47.36], [7.21, 1.44, 44.52], [0.78, 2.17, 44.42], [0.73, 2.3, 41.38], [7.26, 1.33, 41.38], [7.26, 1.33, 38.41], [0.73, 2.3, 38.41], [0.73, 2.3, 35.43], [7.26, 1.33, 35.43], [7.26, 1.33, 32.46], [0.73, 2.3, 32.46], [0.79, 1.98, 29.49], [7.27, 1.32, 29.52], [7.2, 0.79, 25.74], [0.73, 2.34, 26.67], [7.86, 8.31, 47.19], [5.25, 7.01, 47.36], [5.14, 7.27, 44.52], [8.0, 8.01, 44.42], [7.94, 8.14, 41.38], [5.2, 7.16, 41.38], [5.2, 7.16, 38.41], [7.94, 8.14, 38.41], [7.94, 8.14, 35.43], [5.2, 7.16, 35.43], [5.2, 7.16, 32.46], [7.94, 8.14, 32.46], [8.11, 7.93, 29.24], [5.26, 7.25, 29.37], [5.6, 6.83, 26.61], [8.18, 8.03, 26.45], [2.36, 6.36, 47.19], [9.03, 5.07, 47.36], [8.92, 5.32, 44.52], [2.5, 6.06, 44.42], [2.45, 6.19, 41.38], [8.98, 5.22, 41.38], [8.98, 5.22, 38.41], [2.45, 6.19, 38.41], [2.45, 6.19, 35.43], [8.98, 5.22, 35.43], [8.98, 5.22, 32.46], [2.45, 6.19, 32.46], [2.64, 5.93, 29.39], [9.05, 5.25, 29.38], [9.2, 4.99, 26.63], [2.6, 6.11, 26.51]], "largest_force_eV_per_A": 0.031}, "notes_on_the_results": {"warnings": ["The joined cell has rearranged, moving an atom of Ge in GeTe by 2.7 Å, and another search could end elsewhere.", "The crystals have begun to react or mix, and the values include that. These atoms have lost at least half of their shortest bonds to their own crystal, and are bonded to the other: 3 Ge of GeTe (from Te to O)."]}, "run_times": ["structure search with the learned potential PET-MAD and D3 (344 atoms): 901 s on 16 vCPUs (AMD EPYC).", "r²SCAN+rVV10 potentials and edges of a bulk crystal in our DFT code (40 atoms): 15 s on 16 vCPUs (AMD EPYC).", "HSE06 band edges of a bulk crystal in our DFT code (40 atoms): 206 s on 60 vCPUs (AMD EPYC).", "r²SCAN+rVV10 potentials and edges of a bulk crystal in our DFT code (2 atoms): 3 s on 16 vCPUs (AMD EPYC).", "HSE06 band edges of a bulk crystal in our DFT code (2 atoms): 5 s on 16 vCPUs (AMD EPYC).", "r²SCAN+rVV10 relaxation of a slab in our DFT code, 4 runs (344 atoms): 3,954 to 7,660 s each on 60 vCPUs (AMD EPYC, Intel Xeon).", "r²SCAN+rVV10 single point of a slab in our DFT code, 2 runs (344 atoms): 1,125 to 2,769 s each on 60 vCPUs (AMD EPYC, Intel Xeon).", "r²SCAN+rVV10 relaxation of a slab in our DFT code, 2 runs (200 atoms): 1,571 to 2,043 s each on 16 vCPUs (AMD EPYC).", "r²SCAN+rVV10 single point of a slab in our DFT code, 2 runs (200 atoms): 621 to 809 s each on 16 vCPUs (AMD EPYC, Intel Xeon).", "r²SCAN+rVV10 relaxation of a slab in our DFT code (144 atoms): 259 s on 16 vCPUs (AMD EPYC).", "r²SCAN+rVV10 single point of a slab in our DFT code (144 atoms): 167 s on 16 vCPUs (AMD EPYC)."]}